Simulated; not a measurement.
{"material": "R-3 MgPdF₆(01-12) on Fd-3m Gd₂Ti₂O₇(100)", "family": "junctions of semiconductors and insulators", "design": {"substrate": "Gd2Ti2O7", "film": "MgPdF6", "fit": 1}, "method": "One abrupt interface between two stoichiometric slabs in vacuum, at 0 K, with the film strained to the substrate. Indices are on the axes of each space group's standard setting. Each crystal was relaxed beforehand in r²SCAN+rVV10 in VASP. The learned potential PET-MAD ranked its faces and endings, and with D3 chose the arrangement, and but for magnetic metals and some other magnets set the film's thinning and inner displacements and each slab's far face, which DFT holds as they are. r²SCAN+rVV10 in our DFT code (PAW, 480 eV, dipole correction) relaxed up to 6 Å on each side of the interface, and the same atoms of each slab alone, for up to three pairs of endings. The values are those of the pair with the highest work of separation less the cost of its two cuts, which is the potential's less what the bare slabs gain in DFT. Band edges are those of the unstrained bulk crystals in HSE06, plus any spin–orbit shift from r²SCAN in VASP, lined up by the atoms' potentials in each slab's middle, and followed to the interface along any field there.", "check_against_measurements": {"summary": "The valence offsets were compared with published measurements on 103 pairs, whatever face was measured, and the conduction offsets on 40, many of them derived from measured gaps. They were 0.91 and 0.93 eV off (root mean square). Half of the valence offsets were within 0.38 eV, but 19 missed by over 1 eV, and the worst by 3.9 eV. Sorted afterwards, those with a face that is said to be made neutral by a partly filled plane, or with a warning of a field, did no better than predicting no change, and those with a gap of over 6 eV were about 1.2 eV off. The work and the dipole are unchecked. About a fifth of the library was added after this comparison: most of its magnets, ordered alloys and semimetals, every crystal of over 24 atoms, and those with Pr, Nd or a noble gas.", "properties": {"valence offset": {"bar": "missed, with a mean error in a change of 0.92 eV, against a bar of 0.35 and 1.76 for predicting no change", "least_change_taken_as_resolved": "0.95 eV"}, "conduction offset": {"bar": "missed, with a mean error in a change of 0.70 eV, against a bar of 0.35 and 1.42 for predicting no change", "least_change_taken_as_resolved": "0.95 eV"}}}, "known_limit": "Where our DFT code holds a lanthanide's 4f shell in the core, it uses pslibrary's PAW files with an added f projector. That projector was set by agreement with VASP, so a repeat in VASP isn't wholly independent. Our DFT code often warns that a k-mesh, which is shifted off Γ, lacks the crystal's symmetry. For 107 bulk crystals with that warning, the HSE06 gaps were within 0.1 eV of VASP's. Its effect on the slabs is untested.", "warnings": ["The 4f electrons of Gd are held in the core, as for a trivalent atom, by pslibrary's PAW files with an added f projector that was set by agreement with VASP.", "Nothing tests how far the two crystals would react in time, or whether this interface could be grown. Other faces, endings or oxygen contents can give very different values."], "caution": "Some of these results are doubtful; see the notes after them.", "substrate": {"formula": "Gd2Ti2O7", "space_group": "Fd-3m", "lattice_lengths_A": [10.132, 10.132, 10.132], "face": "(100)", "cells_in_the_ending": 1, "outer_planes_before_relaxing": "O, GdTi at 1.3 Å, O at 2.1 Å, O₄ at 2.5 Å (the cut goes through a plane of O₅, and leaves it partly filled, with O)", "on_the_relaxed_bare_face": "each element's outermost atom lies at a depth of 0.0 Å for O, 1.2 Å for Gd and 1.3 Å for Ti", "hse06_gap_eV": 4.49, "r2scan_rvv10_gap_without_spin_orbit_coupling_eV": 3.29, "spin_orbit_coupling_included": true, "bare_ionisation_energy_eV": 7.1, "bare_electron_affinity_eV": 2.61}, "film": {"formula": "MgPdF6", "space_group": "R-3", "lattice_lengths_A": [4.859, 4.859, 13.521], "face": "(01-12)", "cells_in_the_ending": 1, "outer_planes_before_relaxing": "F, F₂ at 1.2 Å, MgPd at 1.8 Å, F₂ at 2.3 Å (the cut goes through a plane of F₂, and leaves it partly filled, with F)", "on_the_relaxed_bare_face": "each element's outermost atom lies at a depth of 0.0 Å for F, 1.7 Å for Pd and 1.9 Å for Mg", "note": "The lattice lengths are the unstrained crystal's, and the bare levels the strained film's.", "hse06_gap_eV": 4.24, "r2scan_rvv10_gap_without_spin_orbit_coupling_eV": 2.47, "spin_orbit_coupling_included": true, "bare_ionisation_energy_eV": 11.05, "bare_electron_affinity_eV": 6.82}, "fit": "2 cells of MgPdF₆(01-12) on 1 of Gd₂Ti₂O₇(100), with [2-201] along [011], in 51.3 Å² and 184 atoms; the film is strained by +4.3% and −4.6% in the plane and +0.2% along its normal", "values": {"valence_offset_eV": -2.83, "conduction_offset_eV": -3.08, "work_of_separation_J_per_m2": 1.04, "shortest_distance_across_A": 1.94, "interface_dipole_eV": 1.13, "alignment": "staggered (type II), with the lower conduction edge in MgPdF₆ and the higher valence edge in Gd₂Ti₂O₇"}, "standard_errors": {}, "definitions": {"valence_offset_eV": "The film's valence edge less the substrate's.", "conduction_offset_eV": "The film's conduction edge less the substrate's.", "work_of_separation_J_per_m2": "The energy to part the interface into two relaxed slabs, with the film still strained.", "shortest_distance_across_A": "The shortest distance between an atom of the substrate and one of the film.", "interface_dipole_eV": "How far joining raises the film's levels against the substrate's, from where a common vacuum level puts them."}, "search": ["the learned potential PET-MAD, with D3's dispersion, relaxed 96 placings of 2 pairs of endings, and has a work of separation of 1.34 J/m² for this one", "Gd₂Ti₂O₇ ends, before relaxing and in one cell of its face, in O, GdTi at 1.3 Å, O at 2.1 Å, O₄ at 2.5 Å (the cut goes through a plane of O₅, and leaves it partly filled, with O)", "MgPdF₆ ends, before relaxing and in one cell of its face, in F, F₂ at 1.2 Å, MgPd at 1.8 Å, F₂ at 2.3 Å (the cut goes through a plane of F₂, and leaves it partly filled, with F)", "the potential has no spin, and was given Y in place of Gd"], "other_endings": ["in the same DFT with Gd₂Ti₂O₇ ending in O₂, GdTi at 1.3 Å, O at 2.1 Å, O₃ at 2.5 Å (the cut goes through a plane of O₅, and leaves it partly filled, with O₂), which ranks 0.31 J/m² behind: valence offset −0.92 eV, conduction offset −1.18 eV, dipole +1.17 eV and work of separation 0.88 J/m², with a bare ionisation energy of 8.96 eV for Gd₂Ti₂O₇ and Mg–O nearest across (its joined cell's furthest atom, of O, moved 1.09 Å; less sure, for a rearranged bare slab)"], "bonding": "shortest distance across 1.94 Å (Mg–O, the film's atom first); contacts within 1.17 times their covalent radii and 0.7 Å of both atoms' shortest: Mg–O 1.9 per nm² at 1.94 Å, F–Ti 1.9 per nm² at 2.19 Å, F–Gd 3.9 per nm² at 2.46–2.47 Å", "structure": {"cell_A": [[7.165, 0.0, 0.0], [0.0, 7.165, 0.0], [0.0, 0.0, 57.6]], "symbols": "O Gd Ti O O O O O O Gd Gd Ti Ti O O O O O O O Gd Gd Ti Ti O O O O O O O Gd Gd Ti Ti O O O O O O O Gd Gd Ti Ti O O O O O O O Gd Gd Ti Ti O O O O O O O Gd Gd Ti Ti O O O O O O O Gd Gd Ti Ti O O O O O O Gd Ti O F F F Mg Pd F F F F F F Mg Pd F F F F F F Mg Pd F F F F F F Mg Pd F F F F F F Mg Pd F F F F F F Mg Pd F F F F F F Mg Pd F F F F F F Mg Pd F F F F F F Mg Pd F F F F F F Mg Pd F F F F F F Mg Pd F F F F F F Mg Pd F F F", "substrate_atoms": 88, "positions_from_the_learned_potential_A": [[5.51, 2.29, 6.87], [5.75, 0.44, 8.12], [5.38, 3.55, 8.12], [3.74, 4.0, 8.72], [3.88, 0.13, 9.02], [6.36, 5.14, 8.61], [1.28, 2.47, 9.15], [5.6, 2.27, 9.4], [0.01, 0.13, 9.75], [3.26, 2.05, 9.99], [3.55, 5.62, 10.38], [7.05, 5.51, 10.38], [0.16, 1.99, 10.43], [0.0, 3.74, 11.28], [3.57, 3.66, 11.54], [1.52, 5.79, 11.35], [5.84, 1.51, 11.76], [1.57, 1.57, 11.61], [5.59, 5.75, 11.41], [3.57, 7.15, 12.16], [1.84, 3.6, 12.87], [5.36, 3.55, 12.81], [5.39, 0.12, 12.85], [1.83, 0.04, 12.87], [0.0, 0.0, 13.64], [-0.0, 3.58, 14.11], [2.12, 1.46, 14.11], [5.04, 5.7, 14.11], [2.12, 5.7, 14.11], [5.04, 1.46, 14.11], [3.58, 3.58, 14.57], [-0.0, 5.37, 15.37], [-0.0, 1.79, 15.37], [3.58, 1.79, 15.37], [3.58, 5.37, 15.37], [3.58, -0.0, 16.17], [0.0, 0.0, 16.64], [5.04, 2.12, 16.64], [2.12, 5.04, 16.64], [5.04, 5.04, 16.64], [2.12, 2.12, 16.64], [-0.0, 3.58, 17.11], [5.37, -0.0, 17.91], [1.79, -0.0, 17.91], [1.79, 3.58, 17.91], [5.37, 3.58, 17.91], [3.58, 3.58, 18.7], [3.58, -0.0, 19.17], [5.7, 5.04, 19.17], [1.46, 2.12, 19.17], [5.7, 2.12, 19.17], [1.46, 5.04, 19.17], [0.0, 0.0, 19.64], [3.58, 1.79, 20.44], [3.58, 5.37, 20.44], [-0.0, 5.37, 20.44], [-0.0, 1.79, 20.44], [-0.0, 3.58, 21.24], [3.58, 3.58, 21.7], [1.46, 5.7, 21.7], [5.7, 1.46, 21.7], [1.46, 1.46, 21.7], [5.7, 5.7, 21.7], [3.58, 7.16, 22.17], [1.8, 3.59, 23.03], [5.39, 3.57, 22.98], [5.4, 7.12, 22.98], [1.81, 7.02, 23.01], [7.16, 7.16, 23.66], [7.16, 3.53, 24.21], [2.02, 1.45, 24.36], [5.11, 5.64, 24.17], [2.15, 5.65, 24.14], [5.11, 1.41, 24.43], [3.6, 3.48, 24.56], [7.03, 5.24, 25.7], [7.15, 1.57, 25.42], [3.48, 1.67, 25.45], [3.8, 5.2, 25.5], [3.59, 7.09, 26.1], [0.42, 7.09, 26.74], [2.18, 4.9, 26.62], [5.06, 4.79, 26.6], [2.82, 2.16, 27.16], [0.17, 3.27, 26.9], [2.23, 6.79, 27.88], [1.67, 3.56, 27.8], [1.57, 4.87, 29.06], [3.25, 6.69, 50.73], [5.75, 5.22, 49.52], [4.44, 2.95, 49.52], [6.26, 6.93, 48.78], [6.22, 3.43, 49.0], [4.42, 0.36, 48.49], [3.11, 5.22, 48.52], [5.59, 3.76, 47.18], [6.64, 6.3, 47.02], [1.88, 4.87, 45.87], [4.2, 6.16, 45.84], [5.94, 3.12, 45.33], [5.94, 6.7, 45.28], [4.12, 3.64, 44.75], [6.43, 4.94, 44.73], [5.28, 7.07, 43.53], [2.75, 6.03, 43.46], [5.18, 4.59, 42.26], [0.33, 5.88, 42.24], [5.66, 6.41, 41.7], [5.66, 2.83, 41.71], [3.83, 6.93, 41.17], [2.56, 4.65, 41.15], [4.99, 3.2, 39.95], [6.04, 5.74, 39.88], [4.88, 0.71, 38.68], [3.62, 5.59, 38.66], [5.37, 2.53, 38.12], [5.37, 6.12, 38.12], [7.12, 6.64, 37.58], [5.85, 4.36, 37.57], [4.7, 6.49, 36.37], [2.17, 5.45, 36.3], [4.59, 4.01, 35.1], [6.91, 5.3, 35.08], [5.09, 5.83, 34.54], [5.08, 2.25, 34.56], [3.27, 6.35, 33.99], [5.57, 0.48, 33.96], [4.37, 2.69, 32.83], [5.46, 5.17, 32.61], [4.34, 0.23, 31.41], [3.07, 5.04, 31.45], [4.83, 2.09, 31.13], [4.8, 5.61, 30.87], [6.57, 6.09, 30.33], [5.24, 3.81, 30.29], [4.15, 6.19, 29.12], [6.83, 3.11, 50.73], [2.16, 1.64, 49.52], [0.86, 6.53, 49.52], [2.67, 3.35, 48.78], [2.64, 7.01, 49.0], [0.83, 3.94, 48.49], [6.7, 1.63, 48.52], [2.0, 0.17, 47.18], [3.06, 2.72, 47.02], [5.46, 1.29, 45.87], [0.61, 2.58, 45.84], [2.36, 6.7, 45.33], [2.36, 3.11, 45.28], [0.54, 0.05, 44.75], [2.85, 1.36, 44.73], [1.7, 3.49, 43.53], [6.33, 2.45, 43.46], [1.59, 1.0, 42.26], [3.91, 2.3, 42.24], [2.08, 2.82, 41.7], [2.08, 6.41, 41.71], [0.25, 3.35, 41.17], [6.14, 1.07, 41.15], [1.41, 6.78, 39.95], [2.46, 2.16, 39.88], [1.3, 4.3, 38.68], [0.04, 2.01, 38.66], [1.79, 6.12, 38.12], [1.79, 2.54, 38.12], [3.54, 3.06, 37.58], [2.27, 0.78, 37.57], [1.12, 2.91, 36.37], [5.75, 1.87, 36.3], [1.01, 0.42, 35.1], [3.33, 1.72, 35.08], [1.5, 2.25, 34.58], [1.51, 5.82, 34.54], [6.84, 2.77, 33.99], [2.0, 4.05, 33.97], [0.86, 6.14, 32.73], [1.88, 1.53, 32.7], [0.72, 3.59, 31.5], [6.64, 1.38, 31.35], [1.2, 5.41, 30.93], [1.27, 1.87, 30.93], [3.04, 2.37, 30.32], [1.78, 0.09, 30.26], [0.73, 2.12, 29.1]], "relaxed_positions_A": [[5.51, 2.29, 6.87], [5.75, 0.44, 8.12], [5.38, 3.55, 8.12], [3.74, 4.0, 8.72], [3.88, 0.13, 9.02], [6.36, 5.14, 8.61], [1.28, 2.47, 9.15], [5.6, 2.27, 9.4], [0.01, 0.13, 9.75], [3.26, 2.05, 9.99], [3.55, 5.62, 10.38], [7.05, 5.51, 10.38], [0.16, 1.99, 10.43], [0.0, 3.74, 11.28], [3.57, 3.66, 11.54], [1.52, 5.79, 11.35], [5.84, 1.51, 11.76], [1.57, 1.57, 11.61], [5.59, 5.75, 11.41], [3.57, 7.15, 12.16], [1.84, 3.6, 12.87], [5.36, 3.55, 12.81], [5.39, 0.12, 12.85], [1.83, 0.04, 12.87], [0.0, 0.0, 13.64], [0.0, 3.58, 14.11], [2.12, 1.46, 14.11], [5.04, 5.7, 14.11], [2.12, 5.7, 14.11], [5.04, 1.46, 14.11], [3.58, 3.58, 14.57], [0.0, 5.37, 15.37], [0.0, 1.79, 15.37], [3.58, 1.79, 15.37], [3.58, 5.37, 15.37], [3.58, 0.0, 16.17], [0.0, 0.0, 16.64], [5.04, 2.12, 16.64], [2.12, 5.04, 16.64], [5.04, 5.04, 16.64], [2.12, 2.12, 16.64], [0.0, 3.58, 17.11], [5.37, 0.0, 17.91], [1.79, 0.0, 17.91], [1.79, 3.58, 17.91], [5.37, 3.58, 17.91], [3.58, 3.58, 18.7], [3.58, 0.0, 19.17], [5.7, 5.04, 19.17], [1.46, 2.12, 19.17], [5.7, 2.12, 19.17], [1.46, 5.04, 19.17], [0.0, 0.0, 19.64], [3.58, 1.79, 20.44], [3.58, 5.37, 20.44], [0.0, 5.37, 20.44], [0.0, 1.79, 20.44], [0.0, 3.58, 21.24], [3.58, 3.58, 21.7], [1.46, 5.7, 21.7], [5.7, 1.46, 21.7], [1.46, 1.46, 21.7], [5.7, 5.7, 21.7], [3.58, 7.16, 22.17], [1.78, 3.62, 23.01], [5.4, 3.57, 22.98], [5.39, 7.14, 22.94], [1.79, 7.04, 22.98], [7.15, 7.16, 23.69], [7.16, 3.55, 24.27], [2.02, 1.45, 24.36], [5.1, 5.65, 24.19], [2.16, 5.69, 24.14], [5.08, 1.43, 24.42], [3.57, 3.49, 24.59], [6.98, 5.27, 25.72], [7.13, 1.6, 25.44], [3.46, 1.7, 25.43], [3.77, 5.24, 25.49], [3.6, 7.11, 26.11], [0.39, 7.13, 26.83], [2.13, 4.93, 26.62], [5.0, 4.79, 26.64], [2.76, 2.15, 27.17], [0.12, 3.3, 26.99], [2.23, 6.85, 27.89], [1.67, 3.6, 27.79], [1.64, 4.88, 29.1], [3.29, 6.69, 50.74], [5.78, 5.22, 49.53], [4.47, 2.94, 49.54], [6.29, 6.93, 48.8], [6.26, 3.43, 49.02], [4.45, 0.36, 48.51], [3.15, 5.21, 48.53], [5.62, 3.75, 47.19], [6.68, 6.3, 47.03], [1.91, 4.87, 45.88], [4.23, 6.16, 45.86], [5.98, 3.12, 45.34], [5.98, 6.69, 45.29], [4.15, 3.63, 44.76], [6.47, 4.94, 44.74], [5.32, 7.07, 43.54], [2.78, 6.03, 43.47], [5.21, 4.58, 42.27], [0.36, 5.88, 42.26], [5.7, 6.4, 41.72], [5.7, 2.82, 41.72], [3.86, 6.93, 41.18], [2.6, 4.65, 41.16], [5.02, 3.19, 39.96], [6.07, 5.74, 39.89], [4.92, 0.71, 38.69], [3.65, 5.59, 38.67], [5.41, 2.53, 38.14], [5.4, 6.11, 38.14], [7.15, 6.64, 37.6], [5.89, 4.35, 37.58], [4.73, 6.49, 36.38], [2.2, 5.45, 36.31], [4.63, 4.0, 35.11], [6.95, 5.3, 35.09], [5.12, 5.82, 34.53], [5.11, 2.25, 34.57], [3.29, 6.36, 34.02], [5.6, 0.49, 34.0], [4.42, 2.67, 32.85], [5.49, 5.19, 32.67], [4.37, 0.24, 31.44], [3.11, 5.06, 31.5], [4.87, 2.1, 31.09], [4.84, 5.63, 30.9], [6.6, 6.12, 30.37], [5.3, 3.84, 30.33], [4.22, 6.16, 29.17], [6.87, 3.1, 50.74], [2.2, 1.63, 49.53], [0.89, 6.52, 49.54], [2.71, 3.35, 48.8], [2.67, 7.01, 49.02], [0.87, 3.94, 48.51], [6.73, 1.63, 48.53], [2.04, 0.17, 47.19], [3.09, 2.72, 47.03], [5.49, 1.29, 45.88], [0.65, 2.58, 45.86], [2.4, 6.7, 45.34], [2.4, 3.11, 45.29], [0.57, 0.05, 44.76], [2.89, 1.35, 44.74], [1.73, 3.49, 43.54], [6.36, 2.45, 43.47], [1.63, 1.0, 42.27], [3.95, 2.3, 42.26], [2.11, 2.82, 41.72], [2.11, 6.41, 41.72], [0.28, 3.34, 41.18], [6.18, 1.06, 41.16], [1.44, 6.78, 39.96], [2.49, 2.16, 39.89], [1.34, 4.29, 38.69], [0.07, 2.01, 38.67], [1.82, 6.11, 38.14], [1.82, 2.53, 38.14], [3.57, 3.05, 37.6], [2.31, 0.77, 37.58], [1.15, 2.9, 36.38], [5.78, 1.87, 36.31], [1.05, 0.42, 35.11], [3.36, 1.72, 35.09], [1.53, 2.24, 34.55], [1.54, 5.82, 34.55], [6.86, 2.78, 34.02], [2.04, 4.06, 34.01], [0.89, 6.16, 32.78], [1.92, 1.54, 32.74], [0.76, 3.63, 31.57], [6.65, 1.4, 31.4], [1.24, 5.41, 30.92], [1.3, 1.89, 30.95], [3.09, 2.39, 30.35], [1.79, 0.1, 30.29], [0.73, 2.17, 29.16]], "largest_force_eV_per_A": 0.075}, "notes_on_the_results": {"warnings": ["Gd₂Ti₂O₇'s bare levels, and so the dipole, are those of its partly filled plane, and may be far from a real surface's. So may the line-up, where the crystals hardly bond.", "MgPdF₆'s bare levels, and so the dipole, are those of its partly filled plane, and may be far from a real surface's. So may the line-up, where the crystals hardly bond.", "The joined cell has next to no gap in r²SCAN, so the offsets depend on how the states there are filled."]}, "run_times": ["structure search with the learned potential PET-MAD and D3 (184 atoms): 677 s on 16 vCPUs (Intel Xeon).", "r²SCAN+rVV10 potentials and edges of a bulk crystal in our DFT code (22 atoms): 9 s on 16 vCPUs (AMD EPYC).", "HSE06 band edges of a bulk crystal in our DFT code (22 atoms): 91 s on 60 vCPUs (AMD EPYC).", "r²SCAN+rVV10 potentials and edges of a bulk crystal in our DFT code (8 atoms): 14 s on 16 vCPUs (Intel Xeon).", "HSE06 band edges of a bulk crystal in our DFT code (8 atoms): 21 s on 16 vCPUs (Intel Xeon).", "r²SCAN+rVV10 relaxation of a slab in our DFT code, 6 runs (88 to 184 atoms): 226 to 15,933 s each on 16 vCPUs (Intel Xeon).", "r²SCAN+rVV10 single point of a slab in our DFT code (184 atoms): 5,910 s on 60 vCPUs (Intel Xeon).", "r²SCAN+rVV10 single point of a slab in our DFT code, 3 runs (88 to 184 atoms): 281 to 22,472 s each on 16 vCPUs (Intel Xeon).", "r²SCAN+rVV10 relaxation of a slab in our DFT code (96 atoms): 83 s on 16 vCPUs (Intel Xeon).", "r²SCAN+rVV10 single point of a slab in our DFT code (96 atoms): 133 s on 16 vCPUs (Intel Xeon)."]}